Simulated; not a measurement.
{"reaction": "MoOCl4 + Si(CH3)(OSiH3)3 → Mo(OSi(OSiH3)3)(CH3)Cl4", "site": "Si(CH3)(OSiH3)3 stands for a methyl. The surface is a low-k SiOCH.", "what": "Addition across Mo=O. It breaks Si–C, and makes Mo–C and Si–O.", "about": "In area-selective deposition, unwanted growth often starts at a few sites or flaws of the surface that should stay bare. This is one first reaction at such a site, of a precursor, a fragment of one, an inhibitor, a co-reactant or a by-product. The second reactant is a small molecule that stands for one site of a surface, and its other groups only cap the bonds that would go on into the solid. It's free in the gas, so it lacks the solid's stiffness, crowding and neighbouring sites, and a cap that bends round and binds can set a value or a trend. Each molecule is taken as a monomer, though some dimerise, as many of Al's do. The entropies and rates are those of two free molecules, so they don't give a chance of sticking to a surface. The reaction was listed by rule, so the same pair may react faster in another way, and its molecules may never have been made. A complex may be held by a cap, and needn't be the lowest. Formulas show which atoms were joined at the start, and no multiple bonds.", "method": {"program": "PySCF 2.15.1, in Gaussian basis sets with density fitting. Elements beyond Kr have scalar-relativistic core potentials, and lighter ones no relativity.", "search": "The learned potential OrbMol-v2 searched each molecule's shapes, conformers and spins. It sought the path from random guesses with the bonds half made, and by drawing the free molecules together, and followed each saddle down on both sides. Isomers of one complex are taken to interconvert freely.", "structures": "The lowest few forms of each molecule and the lowest path's saddles were relaxed in ωB97X-D3(BJ), in def2-TZVP with def2-SVP on C and H. So were that path's intermediates, and the reactants' complex and the deepest one where the potential binds them by over 34 kJ/mol, in one whole spin. That functional also gave the harmonic vibrations (by finite differences), the dipoles, the Mayer bond orders and the Hirshfeld charges, whose free atoms are spherical, spin-restricted Hartree–Fock ones. A structure that is marked as repeated is ωB97X-V's instead, as are its vibrations.", "energies": "Single points on those structures in def2-TZVPD, with no counterpoise correction. ωB97M-V is the main method, and each molecule has the spin that is lowest in it. Open shells are unrestricted, and so is a singlet saddle, pair's complex or molecule with a partly filled d shell, where ωB97X-D3(BJ) finds that lower. Those states were tested for stability only in that functional, from which the others start. The d⁰ molecules of Cr, Ru and Os were tested too, unless a doubt says otherwise, but are taken as open shells only where all four functionals prefer that by 8 kJ/mol or more, since exact exchange favours it. Other singlet molecules are restricted and untested. r²SCAN has no exact exchange, and usually puts barriers too low. Spin–orbit coupling is left out, but for the levels of free O, OH and halogen atoms, which are from separate first-order PBE0 runs in our DFT code.", "thermal_terms": "Ideal gases at 1 bar, of rigid rotors with unscaled harmonic vibrations, each in one conformer. The entropy of modes under about 100 cm⁻¹ is damped by Grimme's formula. All the methods share these terms.", "rates": "Transition-state theory from the free reactants over each saddle, with Eckart's tunnelling. That is in series with their meeting, as hard spheres 5 Å across, and with the products' parting, by detailed balance with such a meeting (or for a single product, with its falling apart at kT/h). They're forward rates, in the limit of high pressure, with any complex in a steady state. An error of 10 kJ/mol changes one eightfold at 300 °C. The shared entropies' error can be tenfold too, and isn't in the spread."}, "known_errors": ["Against measurements on small molecules, ωB97M-V missed three of our five marks. Its reaction enthalpies are off by 7 kJ/mol on average (8%) in 27 cases with no transition metal, which passed, and by 20 (24%) in 14 with one, which missed. Its 16 rates of abstraction are off threefold on average, which passed. Its 12 other rates are off twentyfold, and their changes between like cases by 106%, which missed. The worst are its only two of transition metals: Ti(NMe2)4 with NH3 is ten million times too slow, for no known reason, and Fe(CO)4 with H2, which changes spin, 20,000 times too fast. Its 20 activation energies are off by 7 kJ/mol (42%), which missed. In that order CCSD(T), which lacks that Ti case, is off by 6%, 16%, elevenfold, eightfold and 21%. Four more cases have no calculated rate. Nearly all the rates are of silanes and germanes, and none is of Mo, W, Ru, Rh or Ir, nor of an exchange between centres, a silylation, an addition to an oxo or a transfer of O.", "In 47 random cases with a rate, most of them small, a separate search from other random starts gave one over ten times higher in 1 (2%), by 300,000 times, and over ten times lower in 2.", "DFT refines only the potential's lowest saddle for a stage, unless that fails. ", "No site's model was checked against a measurement on a surface. So a small difference between two sites may be chance."], "molecules": {"MoOCl4": {"spin": "singlet", "charges_e": ["Mo +0.82"], "dipole_D": 0.01, "symmetry_number": 4}, "Si(CH3)(OSiH3)3": {"spin": "singlet", "reacting_bonds": ["Si–C 1.84 Å, order 1.22"], "charges_e": ["Si +0.57"], "dipole_D": 0.15, "symmetry_number": 3}, "Mo(OSi(OSiH3)3)(CH3)Cl4": {"spin": "singlet", "reacting_bonds": ["Mo–C 2.12 Å, order 1.08", "Si–O 1.68 Å, order 0.89"], "charges_e": ["Mo +0.76", "Si +0.62"], "dipole_D": 3.14, "symmetry_number": 1}}, "the_parted_bond_in_the_product": "Si–C 3.61 Å, order 0.00", "reaction_enthalpy_at_298_K_kJ_mol": {"ωB97M-V": 10.3, "PW6B95-D3(BJ)": 1.4, "PBE0-D3(BJ)": 11.8, "r²SCAN-D4": 19.5, "range": "18.1 kJ/mol, 168% of their mean size", "signs": "too near zero to tell"}, "of_which_zero_point_kJ_mol": 6.9, "reaction_entropy_at_298_K_J_mol_K": -196.1, "ωB97M-V_reaction_free_energy_at_1_bar_kJ_mol": {"100 °C": 84.3, "200 °C": 104.9, "300 °C": 125.3, "400 °C": 145.7}, "paths": [{"whole_spin": "singlet", "tries": 176, "path": "The lowest found. A lower one may exist.", "stages": [{"repeated": "So it was repeated in ωB97X-V, which gave any structure and vibrations here. ", "saddle_between": "the reactants' complex and the product, by descents on the potential, whose saddle is like this one", "imaginary_mode_cm-1": "312i", "enthalpy_over_the_free_reactants_at_298_K_kJ_mol": {"ωB97M-V": 205.3, "PW6B95-D3(BJ)": 190.2, "PBE0-D3(BJ)": 202.0, "r²SCAN-D4": 195.9, "range": "15.1 kJ/mol, 8% of their mean size", "signs": "agree"}, "of_which_zero_point_kJ_mol": 0.3, "entropy_at_298_K_J_mol_K": -199.8, "parting": ["Si–C 2.22 Å, order 0.39"], "forming": ["Mo–C 2.31 Å, order 0.75", "Si–O 2.07 Å, order 0.36"], "other_bonds_between_the_two": ["Mo–Si 3.03 Å, order 0.18"], "charge_on_the_first_reactants_atoms_e": -0.05, "structure_Å": "Mo 0.00 0.00 0.00; Cl 0.48 1.59 1.70; Cl -2.08 0.82 0.17; Cl -0.17 -1.60 1.70; Cl -0.57 -1.67 -1.44; O 0.73 0.90 -1.26; C 2.23 -0.53 0.33; H 1.86 -1.50 -0.08; H 2.44 -0.61 1.40; H 3.19 -0.46 -0.22; Si 2.59 1.47 -0.54; O 2.00 2.97 -0.69; Si 0.81 4.11 -0.69; H 0.80 4.81 0.62; H 1.12 5.07 -1.77; H -0.51 3.47 -0.94; O 3.31 1.00 -1.91; Si 2.93 0.90 -3.51; H 4.21 0.85 -4.27; H 2.15 -0.35 -3.75; H 2.13 2.08 -3.92; O 3.69 1.63 0.64; Si 4.22 2.89 1.57; H 4.92 3.89 0.71; H 5.17 2.33 2.56; H 3.09 3.55 2.26"}]}], "rates": {"°C": [100, 200, 300, 400], "log10_rate_constant_cm3_per_molecule_and_s": {"ωB97M-V": [-45.6, -39.4, -35.4, -32.5], "PW6B95-D3(BJ)": [-43.5, -37.8, -34.0, -31.3], "PBE0-D3(BJ)": [-45.2, -39.1, -35.1, -32.2], "r²SCAN-D4": [-44.3, -38.4, -34.5, -31.8], "range": [2.1, 1.6, 1.4, 1.2]}, "ωB97M-V_log10_chance_per_collision": [-36.0, -29.8, -25.8, -22.9], "ωB97M-V_limited_at_300_°C_by": "a saddle", "ωB97M-V_tunnelling_factor_at_the_highest_saddle": [1.1, 1.0, 1.0, 1.0]}, "doubts": ["Some of these results are doubtful; see the notes after them."], "notes_on_the_results": {"doubts": ["In the product the new group has bent back and binds the metal again (Mo–H 2.40 Å, order 0.12), which lowers its enthalpy and entropy. A surface may not allow that, unless it's by a neighbouring group of the site itself.", "DFT didn't confirm the potential's lowest saddle for a stage of the singlet path, so the one given is from its next, which was up to 39 kJ/mol higher."]}, "run_times": ["search over shapes, conformers and spins, with the learned potential OrbMol-v2, 2 runs (6 to 20 atoms): 31 to 109 s each on 4 vCPUs (AMD EPYC).", "ωB97X-D3(BJ) relaxations and vibrations, and single points in four functionals, in PySCF (6 atoms): 326 s on 8 vCPUs (AMD EPYC).", "ωB97X-D3(BJ) relaxations and vibrations, and single points in four functionals, in PySCF (20 atoms): 697 s on 16 vCPUs (AMD EPYC).", "search over shapes, conformers and spins, with the learned potential OrbMol-v2 (26 atoms): 210 s on 16 vCPUs (AMD EPYC).", "ωB97X-D3(BJ) relaxations and vibrations, and single points in four functionals, in PySCF (26 atoms): 9,567 s on 32 vCPUs (Intel Xeon).", "search for a reaction's path, with the learned potential OrbMol-v2, 2 runs (26 atoms): 1,120 to 1,217 s each on 16 vCPUs (AMD EPYC).", "ωB97X-D3(BJ) saddle search and vibrations, and single points in four functionals, in PySCF (26 atoms): 7,412 s on 32 vCPUs (AMD EPYC).", "a repeat in ωB97X-V in PySCF, with no result as it passed its time limit: 60,004 s on 32 vCPUs (Intel Xeon).", "ωB97X-V saddle search and vibrations, and single points in four functionals, in PySCF (26 atoms): 29,288 s on 60 vCPUs (AMD EPYC)."]}